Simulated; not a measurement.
{"series": "Reactions of NbHCp2 in the gas: oxidative addition", "what_changes": "the other molecule", "about": "These values are gathered from the members' own records, and the series may have further members that aren't given here. A pair of members is compared in the methods that have both. The methods disagree on it if two put it in opposite orders, each by more than any stated margin, and it's otherwise too close to tell if one is within that margin. Signs are counted likewise. A percentage is null where the mean size is within the margin. Agreement between methods doesn't show that they're right.", "quantities": [{"quantity": "the reaction's enthalpy at 298 K, in kJ/mol", "methods_and_checks": ["Single points in def2-TZVPD in PySCF, on ωB97X-D3(BJ) structures (or in a few cases ωB97X-V's) that the learned potential OrbMol-v2 proposed, with harmonic thermal terms. Each is one reaction of free molecules in the gas, which was listed by rule, and the pair may react faster in another way. Against measurements on small molecules, ωB97M-V missed three of our five marks. Its reaction enthalpies are off by 7 kJ/mol on average (8%) in 27 cases with no transition metal, which passed, and by 20 (24%) in 14 with one, which missed. Its 16 rates of abstraction are off threefold on average, which passed. Its 12 other rates are off twentyfold, and their changes between like cases by 106%, which missed. The worst are its only two of transition metals: Ti(NMe2)4 with NH3 is ten million times too slow, for no known reason, and Fe(CO)4 with H2, which changes spin, 20,000 times too fast. Its 20 activation energies are off by 7 kJ/mol (42%), which missed. In that order CCSD(T), which lacks that Ti case, is off by 6%, 16%, elevenfold, eightfold and 21%. Four more cases have no calculated rate. Nearly all the rates are of silanes and germanes, and none is of Mo, W, Ru, Rh or Ir, nor of an exchange between centres, a silylation, an addition to an oxo or a transfer of O."], "members": [{"member": "NbHCp2 + CH3CH2I → NbH(C2H5)Cp2I (Cp is cyclopentadienyl, C5H5) (NbHCp2 as a triplet)", "note": "Its own record has doubts.", "ωB97M-V": -146.4, "PW6B95-D3(BJ)": -167.7, "PBE0-D3(BJ)": -154.9, "r²SCAN-D4": -154.8}, {"member": "NbHCp2 + CH3OH → NbH2(CH3O)Cp2 (Cp is cyclopentadienyl, C5H5) (NbHCp2 as a triplet)", "note": "Its own record has doubts.", "ωB97M-V": -83.3, "PW6B95-D3(BJ)": -94.3, "PBE0-D3(BJ)": -85.7, "r²SCAN-D4": -107.1}, {"member": "NbHCp2 + H2 → NbH3Cp2 (Cp is cyclopentadienyl, C5H5) (NbHCp2 as a triplet)", "note": "Its own record has doubts.", "ωB97M-V": -83.1, "PW6B95-D3(BJ)": -88.7, "PBE0-D3(BJ)": -89.8, "r²SCAN-D4": -90.3}, {"member": "NbHCp2 + H2O → NbH2Cp2(OH) (Cp is cyclopentadienyl, C5H5) (NbHCp2 as a triplet)", "note": "Its own record has doubts.", "ωB97M-V": -72.3, "PW6B95-D3(BJ)": -83.1, "PBE0-D3(BJ)": -73.9, "r²SCAN-D4": -94.8}, {"member": "NbHCp2 + HCl → NbH2Cp2Cl (Cp is cyclopentadienyl, C5H5) (NbHCp2 as a triplet)", "note": "Its own record has doubts.", "ωB97M-V": -148.8, "PW6B95-D3(BJ)": -161.5, "PBE0-D3(BJ)": -154.7, "r²SCAN-D4": -162.4}, {"member": "NbHCp2 + HI → NbH2Cp2I (Cp is cyclopentadienyl, C5H5) (NbHCp2 as a triplet)", "note": "Its own record has doubts.", "ωB97M-V": -173.0, "PW6B95-D3(BJ)": -191.4, "PBE0-D3(BJ)": -186.0, "r²SCAN-D4": -183.7}, {"member": "NbHCp2 + N2H4 → NbH(NH2)2Cp2 (Cp is cyclopentadienyl, C5H5) (NbHCp2 as a triplet)", "ωB97M-V": -179.3, "PW6B95-D3(BJ)": -196.3, "PBE0-D3(BJ)": -178.6, "r²SCAN-D4": -212.0}, {"member": "NbHCp2 + NH3 → NbH2(NH2)Cp2 (Cp is cyclopentadienyl, C5H5) (NbHCp2 as a triplet)", "note": "Its own record has doubts.", "ωB97M-V": -28.4, "PW6B95-D3(BJ)": -40.9, "PBE0-D3(BJ)": -32.8, "r²SCAN-D4": -46.4}, {"member": "NbHCp2 + Si2H6 → NbH(SiH3)2Cp2 (Cp is cyclopentadienyl, C5H5) (NbHCp2 as a triplet)", "ωB97M-V": -157.5, "PW6B95-D3(BJ)": -175.7, "PBE0-D3(BJ)": -168.5, "r²SCAN-D4": -152.9}, {"member": "NbHCp2 + SiH2Cl2 → NbH(SiH2Cl)Cp2Cl (Cp is cyclopentadienyl, C5H5) (NbHCp2 as a triplet)", "note": "Its own record has doubts.", "ωB97M-V": -124.2, "PW6B95-D3(BJ)": -149.2, "PBE0-D3(BJ)": -140.2, "r²SCAN-D4": -131.0}, {"member": "NbHCp2 + SiH2Cl2 → NbH2(SiHCl2)Cp2 (Cp is cyclopentadienyl, C5H5) (NbHCp2 as a triplet)", "note": "Its own record has doubts.", "ωB97M-V": -158.5, "PW6B95-D3(BJ)": -176.5, "PBE0-D3(BJ)": -173.9, "r²SCAN-D4": -162.4}, {"member": "NbHCp2 + SiH4 → NbH2(SiH3)Cp2 (Cp is cyclopentadienyl, C5H5) (NbHCp2 as a triplet)", "note": "Its own record has doubts.", "ωB97M-V": -114.3, "PW6B95-D3(BJ)": -130.3, "PBE0-D3(BJ)": -130.0, "r²SCAN-D4": -121.8}], "agreement": {"margin": 4.0, "all methods": {"on_each_member's_sign": {"agree": 12, "disagree": 0}, "on_each_pair's_order": {"agree": 58, "disagree": 5, "too_close_to_tell": 3}}, "PW6B95-D3(BJ) against ωB97M-V": {"on_each_member's_sign": {"agree": 12, "disagree": 0}, "on_each_pair's_order": {"agree": 63, "disagree": 0, "too_close_to_tell": 3}, "mean_difference": -15.5, "mean_absolute_difference_as_percent_of_the_mean_size": 12.7, "mean_absolute_difference_in_changes_between_members_as_percent_of_their_mean_size": 11.3}, "PBE0-D3(BJ) against ωB97M-V": {"on_each_member's_sign": {"agree": 12, "disagree": 0}, "on_each_pair's_order": {"agree": 62, "disagree": 1, "too_close_to_tell": 3}, "mean_difference": -8.32, "mean_absolute_difference_as_percent_of_the_mean_size": 6.9, "mean_absolute_difference_in_changes_between_members_as_percent_of_their_mean_size": 12.9}, "r²SCAN-D4 against ωB97M-V": {"on_each_member's_sign": {"agree": 12, "disagree": 0}, "on_each_pair's_order": {"agree": 59, "disagree": 2, "too_close_to_tell": 5}, "mean_difference": -12.5, "mean_absolute_difference_as_percent_of_the_mean_size": 10.9, "mean_absolute_difference_in_changes_between_members_as_percent_of_their_mean_size": 21.6}}}, {"quantity": "the enthalpy of the fastest path's highest saddle over the free reactants at 298 K, in kJ/mol", "methods_and_checks": ["Single points in def2-TZVPD in PySCF, on ωB97X-D3(BJ) structures (or in a few cases ωB97X-V's) that the learned potential OrbMol-v2 proposed, with harmonic thermal terms. Each is one reaction of free molecules in the gas, which was listed by rule, and the pair may react faster in another way. Against measurements on small molecules, ωB97M-V missed three of our five marks. Its reaction enthalpies are off by 7 kJ/mol on average (8%) in 27 cases with no transition metal, which passed, and by 20 (24%) in 14 with one, which missed. Its 16 rates of abstraction are off threefold on average, which passed. Its 12 other rates are off twentyfold, and their changes between like cases by 106%, which missed. The worst are its only two of transition metals: Ti(NMe2)4 with NH3 is ten million times too slow, for no known reason, and Fe(CO)4 with H2, which changes spin, 20,000 times too fast. Its 20 activation energies are off by 7 kJ/mol (42%), which missed. In that order CCSD(T), which lacks that Ti case, is off by 6%, 16%, elevenfold, eightfold and 21%. Four more cases have no calculated rate. Nearly all the rates are of silanes and germanes, and none is of Mo, W, Ru, Rh or Ir, nor of an exchange between centres, a silylation, an addition to an oxo or a transfer of O."], "members": [{"member": "NbHCp2 + CH3OH → NbH2(CH3O)Cp2 (Cp is cyclopentadienyl, C5H5) (NbHCp2 as a triplet)", "note": "Its own record has doubts.", "ωB97M-V": 27.1, "PW6B95-D3(BJ)": 12.3, "PBE0-D3(BJ)": 18.0, "r²SCAN-D4": -0.6}, {"member": "NbHCp2 + H2O → NbH2Cp2(OH) (Cp is cyclopentadienyl, C5H5) (NbHCp2 as a triplet)", "note": "Its own record has doubts.", "ωB97M-V": 35.2, "PW6B95-D3(BJ)": 20.9, "PBE0-D3(BJ)": 25.8, "r²SCAN-D4": 7.5}, {"member": "NbHCp2 + NH3 → NbH2(NH2)Cp2 (Cp is cyclopentadienyl, C5H5) (NbHCp2 as a triplet)", "note": "Its own record has doubts.", "ωB97M-V": 57.4, "PW6B95-D3(BJ)": 43.8, "PBE0-D3(BJ)": 45.5, "r²SCAN-D4": 35.1}], "agreement": {"margin": 4.0, "all methods": {"on_each_member's_sign": {"agree": 2, "disagree": 0, "too_close_to_tell": 1}, "on_each_pair's_order": {"agree": 3, "disagree": 0}}, "PW6B95-D3(BJ) against ωB97M-V": {"on_each_member's_sign": {"agree": 3, "disagree": 0}, "on_each_pair's_order": {"agree": 3, "disagree": 0}, "mean_difference": -14.2, "mean_absolute_difference_as_percent_of_the_mean_size": 35.7, "mean_absolute_difference_in_changes_between_members_as_percent_of_their_mean_size": 4.0}, "PBE0-D3(BJ) against ωB97M-V": {"on_each_member's_sign": {"agree": 3, "disagree": 0}, "on_each_pair's_order": {"agree": 3, "disagree": 0}, "mean_difference": -10.1, "mean_absolute_difference_as_percent_of_the_mean_size": 25.4, "mean_absolute_difference_in_changes_between_members_as_percent_of_their_mean_size": 9.2}, "r²SCAN-D4 against ωB97M-V": {"on_each_member's_sign": {"agree": 2, "disagree": 0, "too_close_to_tell": 1}, "on_each_pair's_order": {"agree": 3, "disagree": 0}, "mean_difference": -25.9, "mean_absolute_difference_as_percent_of_the_mean_size": 64.9, "mean_absolute_difference_in_changes_between_members_as_percent_of_their_mean_size": 17.8}}}]}